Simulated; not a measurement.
{"material": "I4/mmm Ca₂ZnN₂(001) on Pnma GeS(001)", "family": "junctions of semiconductors and insulators", "design": {"substrate": "GeS", "film": "Ca2ZnN2", "fit": 1}, "method": "One abrupt interface between two stoichiometric slabs in vacuum, at 0 K, with the film strained to the substrate. Indices are on the axes of each space group's standard setting. Each crystal was relaxed beforehand in r²SCAN+rVV10 in VASP. The learned potential PET-MAD ranked its faces and endings, and with D3 chose the arrangement, and but for magnetic metals and some other magnets set the film's thinning and inner displacements and each slab's far face, which DFT holds as they are. r²SCAN+rVV10 in our DFT code (PAW, 480 eV, dipole correction) relaxed up to 6 Å on each side of the interface, and the same atoms of each slab alone, for up to three pairs of endings. The values are those of the pair with the highest work of separation less the cost of its two cuts, which is the potential's less what the bare slabs gain in DFT. Band edges are those of the unstrained bulk crystals in HSE06, plus any spin–orbit shift from r²SCAN in VASP, lined up by the atoms' potentials in each slab's middle, and followed to the interface along any field there.", "check_against_measurements": {"summary": "The valence offsets were compared with published measurements on 103 pairs, whatever face was measured, and the conduction offsets on 40, many of them derived from measured gaps. They were 0.91 and 0.93 eV off (root mean square). Half of the valence offsets were within 0.38 eV, but 19 missed by over 1 eV, and the worst by 3.9 eV. Sorted afterwards, those with a face that is said to be made neutral by a partly filled plane, or with a warning of a field, did no better than predicting no change, and those with a gap of over 6 eV were about 1.2 eV off. The work and the dipole are unchecked. About a fifth of the library was added after this comparison: most of its magnets, ordered alloys and semimetals, every crystal of over 24 atoms, and those with Pr, Nd or a noble gas.", "properties": {"valence offset": {"bar": "missed, with a mean error in a change of 0.92 eV, against a bar of 0.35 and 1.76 for predicting no change", "least_change_taken_as_resolved": "0.95 eV"}, "conduction offset": {"bar": "missed, with a mean error in a change of 0.70 eV, against a bar of 0.35 and 1.42 for predicting no change", "least_change_taken_as_resolved": "0.95 eV"}}}, "known_limit": "Our DFT code often warns that a k-mesh, which is shifted off Γ, lacks the crystal's symmetry. For 107 bulk crystals with that warning, the HSE06 gaps were within 0.1 eV of VASP's. Its effect on the slabs is untested.", "warnings": ["Nothing tests how far the two crystals would react in time, or whether this interface could be grown. Other faces, endings or oxygen contents can give very different values."], "caution": "Some of these results are doubtful; see the notes after them.", "substrate": {"formula": "GeS", "space_group": "Pnma", "lattice_lengths_A": [10.519, 3.602, 4.409], "face": "(001)", "cells_in_the_ending": 1, "outer_planes_before_relaxing": "Ge, S₂ at 1.6 Å, Ge at 2.2 Å", "on_the_relaxed_bare_face": "each element's outermost atom lies at a depth of 0.0 Å for Ge and 1.2 Å for S", "hse06_gap_eV": 1.69, "r2scan_rvv10_gap_without_spin_orbit_coupling_eV": 1.3, "spin_orbit_coupling_included": true, "bare_ionisation_energy_eV": 5.12, "bare_electron_affinity_eV": 3.43}, "film": {"formula": "Ca2ZnN2", "space_group": "I4/mmm", "lattice_lengths_A": [3.563, 3.563, 12.53], "face": "(001)", "cells_in_the_ending": 1, "outer_planes_before_relaxing": "CaN, Zn at 2.0 Å", "on_the_relaxed_bare_face": "each element's outermost atom lies at a depth of 0.0 Å for Ca, 0.2 Å for N and 2.0 Å for Zn", "note": "The lattice lengths are the unstrained crystal's, and the bare levels the strained film's.", "hse06_gap_eV": 1.6, "r2scan_rvv10_gap_without_spin_orbit_coupling_eV": 0.94, "spin_orbit_coupling_included": true, "bare_ionisation_energy_eV": 2.5, "bare_electron_affinity_eV": 0.9}, "fit": "3 cells of Ca₂ZnN₂(001) on 1 of GeS(001), with [010] along [010], in 37.9 Å² and 100 atoms; the film is strained by +1.1% and −1.6% in the plane and +0.1% along its normal", "values": {"valence_offset_eV": 0.12, "conduction_offset_eV": 0.03, "work_of_separation_J_per_m2": 1.13, "shortest_distance_across_A": 1.86, "interface_dipole_eV": -2.51, "alignment": "between types I and II, as the two conduction edges are nearly level"}, "standard_errors": {}, "definitions": {"valence_offset_eV": "The film's valence edge less the substrate's.", "conduction_offset_eV": "The film's conduction edge less the substrate's.", "work_of_separation_J_per_m2": "The energy to part the interface into two relaxed slabs, with the film still strained.", "shortest_distance_across_A": "The shortest distance between an atom of the substrate and one of the film.", "interface_dipole_eV": "How far joining raises the film's levels against the substrate's, from where a common vacuum level puts them."}, "search": ["the learned potential PET-MAD, with D3's dispersion, relaxed 32 placings, and has a work of separation of 1.11 J/m² for this one", "GeS ends, before relaxing and in one cell of its face, in Ge, S₂ at 1.6 Å, Ge at 2.2 Å", "Ca₂ZnN₂ ends, before relaxing and in one cell of its face, in CaN, Zn at 2.0 Å"], "other_endings": [], "bonding": "shortest distance across 1.86 Å (N–Ge, the film's atom first); contacts within 1.17 times their covalent radii and 0.7 Å of both atoms' shortest: N–Ge 2.6 per nm² at 1.86 Å, Ca–S 7.9 per nm² at 2.72–3.02 Å", "structure": {"cell_A": [[3.602, 0.0, 0.0], [0.0, 10.519, 0.0], [0.0, 0.0, 60.48]], "symbols": "Ge S S Ge Ge S S Ge Ge S S Ge Ge S S Ge Ge S S Ge Ge S S Ge Ge S S Ge Ge S S Ge Ge S S Ge Ge S S Ge Ca N Zn N Ca Ca N Zn N Ca Ca N Zn N Ca Ca N Zn N Ca Ca N Zn N Ca Ca N Zn N Ca Ca N Zn N Ca Ca N Zn N Ca Ca N Zn N Ca Ca N Zn N Ca Ca N Zn N Ca Ca N Zn N Ca", "substrate_atoms": 40, "positions_from_the_learned_potential_A": [[2.71, 0.47, 6.53], [0.91, 1.48, 7.8], [2.7, 8.92, 7.81], [0.9, 3.92, 8.28], [0.9, 9.25, 9.4], [2.7, 3.63, 9.86], [0.9, 6.89, 9.99], [2.71, 1.26, 10.59], [2.7, 6.58, 11.58], [0.91, 1.61, 12.18], [2.7, 8.92, 12.29], [0.9, 3.96, 12.84], [0.9, 9.22, 13.88], [2.7, 3.66, 14.43], [0.9, 6.85, 14.49], [2.7, 1.3, 15.04], [2.7, 6.56, 16.09], [0.9, 1.59, 16.64], [2.7, 8.92, 16.7], [0.9, 3.96, 17.25], [0.9, 9.22, 18.29], [2.7, 3.66, 18.84], [0.9, 6.85, 18.9], [2.7, 1.3, 19.45], [2.7, 6.56, 20.5], [0.9, 1.59, 21.05], [2.7, 8.92, 21.11], [0.9, 3.96, 21.65], [0.9, 9.22, 22.7], [2.7, 3.66, 23.26], [0.89, 6.87, 23.43], [2.7, 1.27, 23.79], [2.69, 6.66, 25.03], [0.89, 1.58, 25.39], [2.71, 9.1, 25.41], [0.89, 3.96, 27.51], [0.9, 10.06, 26.72], [2.69, 2.74, 28.46], [2.68, 7.3, 28.49], [0.88, 6.01, 29.32], [0.89, 6.16, 53.95], [2.68, 4.4, 53.71], [2.69, 4.4, 51.88], [2.69, 4.4, 50.06], [0.89, 6.15, 49.86], [2.69, 4.4, 47.69], [0.88, 2.65, 47.48], [0.88, 6.15, 45.65], [0.88, 6.15, 43.82], [2.69, 4.4, 43.61], [0.88, 6.15, 41.42], [2.69, 4.4, 41.2], [2.69, 4.4, 39.37], [2.69, 4.4, 37.55], [0.88, 6.15, 37.33], [2.69, 4.38, 35.16], [0.89, 2.65, 35.04], [0.88, 6.13, 33.01], [0.89, 6.21, 31.16], [2.68, 4.09, 30.95], [0.89, 2.65, 53.95], [2.68, 0.9, 53.71], [2.69, 0.9, 51.88], [2.69, 0.89, 50.06], [0.89, 2.65, 49.86], [2.69, 0.89, 47.69], [0.88, 9.66, 47.48], [0.88, 2.65, 45.65], [0.88, 2.65, 43.82], [2.69, 0.89, 43.61], [0.88, 2.65, 41.42], [2.69, 0.89, 41.2], [2.69, 0.89, 39.37], [2.69, 0.89, 37.55], [0.88, 2.65, 37.33], [2.69, 0.9, 35.19], [0.89, 9.66, 34.98], [0.88, 2.62, 33.23], [0.88, 2.62, 31.44], [2.68, 0.92, 30.88], [0.89, 9.66, 53.95], [2.68, 7.91, 53.71], [2.69, 7.91, 51.88], [2.69, 7.9, 50.06], [0.89, 9.66, 49.86], [2.69, 7.91, 47.69], [0.88, 6.15, 47.48], [0.88, 9.66, 45.65], [0.88, 9.66, 43.82], [2.69, 7.91, 43.61], [0.88, 9.66, 41.42], [2.69, 7.91, 41.2], [2.69, 7.91, 39.37], [2.69, 7.91, 37.55], [0.88, 9.66, 37.33], [2.69, 7.93, 35.14], [0.88, 6.15, 34.82], [0.88, 9.74, 33.16], [0.88, 9.74, 31.35], [2.68, 8.14, 31.07]], "relaxed_positions_A": [[2.71, 0.47, 6.53], [0.91, 1.48, 7.8], [2.7, 8.92, 7.81], [0.9, 3.92, 8.28], [0.9, 9.25, 9.4], [2.7, 3.63, 9.86], [0.9, 6.89, 9.99], [2.71, 1.26, 10.59], [2.7, 6.58, 11.58], [0.91, 1.61, 12.18], [2.7, 8.92, 12.29], [0.9, 3.96, 12.84], [0.9, 9.22, 13.88], [2.7, 3.66, 14.43], [0.9, 6.85, 14.49], [2.7, 1.3, 15.04], [2.7, 6.56, 16.09], [0.9, 1.59, 16.64], [2.7, 8.92, 16.7], [0.9, 3.96, 17.25], [0.9, 9.22, 18.29], [2.7, 3.66, 18.84], [0.9, 6.85, 18.9], [2.7, 1.3, 19.45], [2.7, 6.56, 20.5], [0.9, 1.59, 21.05], [2.7, 8.92, 21.11], [0.9, 3.96, 21.65], [0.9, 9.22, 22.7], [2.7, 3.67, 23.27], [0.9, 6.85, 23.36], [2.7, 1.29, 23.79], [2.7, 6.64, 24.97], [0.9, 1.59, 25.41], [2.7, 9.11, 25.33], [0.89, 3.89, 27.48], [0.9, 10.02, 26.67], [2.69, 2.67, 28.45], [2.69, 7.25, 28.43], [0.89, 5.96, 29.29], [0.89, 6.14, 53.95], [2.68, 4.39, 53.71], [2.69, 4.39, 51.88], [2.69, 4.39, 50.06], [0.89, 6.14, 49.86], [2.69, 4.39, 47.69], [0.88, 2.63, 47.47], [0.88, 6.14, 45.65], [0.88, 6.14, 43.82], [2.69, 4.39, 43.61], [0.88, 6.14, 41.42], [2.69, 4.39, 41.2], [2.69, 4.39, 39.37], [2.69, 4.39, 37.55], [0.88, 6.14, 37.33], [2.69, 4.36, 35.14], [0.88, 2.64, 35.02], [0.88, 6.12, 32.98], [0.89, 6.22, 31.13], [2.69, 4.07, 30.91], [0.89, 2.64, 53.95], [2.68, 0.88, 53.71], [2.69, 0.88, 51.88], [2.69, 0.88, 50.06], [0.89, 2.63, 49.86], [2.69, 0.88, 47.69], [0.88, 9.65, 47.47], [0.88, 2.63, 45.65], [0.88, 2.63, 43.82], [2.69, 0.88, 43.61], [0.88, 2.63, 41.42], [2.69, 0.88, 41.2], [2.69, 0.88, 39.37], [2.69, 0.88, 37.55], [0.88, 2.63, 37.33], [2.69, 0.88, 35.18], [0.88, 9.64, 34.97], [0.89, 2.6, 33.21], [0.89, 2.62, 31.42], [2.69, 0.9, 30.9], [0.89, 9.65, 53.95], [2.68, 7.9, 53.71], [2.69, 7.9, 51.88], [2.69, 7.89, 50.06], [0.89, 9.65, 49.86], [2.69, 7.89, 47.69], [0.88, 6.14, 47.47], [0.88, 9.65, 45.65], [0.88, 9.65, 43.82], [2.69, 7.89, 43.61], [0.88, 9.65, 41.42], [2.69, 7.89, 41.2], [2.69, 7.89, 39.37], [2.69, 7.89, 37.55], [0.88, 9.65, 37.33], [2.69, 7.92, 35.12], [0.88, 6.13, 34.79], [0.88, 9.72, 33.15], [0.89, 9.71, 31.34], [2.69, 8.12, 31.01]], "largest_force_eV_per_A": 0.02}, "notes_on_the_results": {"warnings": ["The joined cell has rearranged, moving an atom of S in GeS by 2.0 Å, and another search could end elsewhere."]}, "run_times": ["structure search with the learned potential PET-MAD and D3 (100 atoms): 251 s on 16 vCPUs (AMD EPYC).", "r²SCAN+rVV10 potentials and edges of a bulk crystal in our DFT code, 2 runs (5 to 8 atoms): 6 to 7 s each on 16 vCPUs (Intel Xeon).", "HSE06 band edges of a bulk crystal in our DFT code, 2 runs (5 to 8 atoms): 6 s each on 16 vCPUs (AMD EPYC).", "r²SCAN+rVV10 relaxation of a slab in our DFT code, 3 runs (40 to 100 atoms): 62 to 412 s each on 16 vCPUs (Intel Xeon).", "r²SCAN+rVV10 single point of a slab in our DFT code, 3 runs (40 to 100 atoms): 15 to 220 s each on 16 vCPUs (Intel Xeon)."]}